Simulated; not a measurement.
{"material": "Fd-3m ZnFe₂O₄(100) on Pm-3m KZnF₃(100)", "family": "junctions of semiconductors and insulators", "design": {"substrate": "KZnF3", "film": "ZnFe2O4", "fit": 1}, "method": "One abrupt interface between two stoichiometric slabs in vacuum, at 0 K, with the film strained to the substrate. Indices are on the axes of each space group's standard setting. Each crystal was relaxed beforehand in r²SCAN+rVV10 in VASP. The learned potential PET-MAD ranked its faces and endings, and with D3 chose the arrangement, and but for magnetic metals and some other magnets set the film's thinning and inner displacements and each slab's far face, which DFT holds as they are. r²SCAN+rVV10 in our DFT code (PAW, 480 eV, dipole correction) relaxed up to 6 Å on each side of the interface, and the same atoms of each slab alone, for up to three pairs of endings. The values are those of the pair with the highest work of separation less the cost of its two cuts, which is the potential's less what the bare slabs gain in DFT. Band edges are those of the unstrained bulk crystals in HSE06, plus any spin–orbit shift from r²SCAN in VASP, lined up by the atoms' potentials in each slab's middle, and followed to the interface along any field there.", "check_against_measurements": {"summary": "The valence offsets were compared with published measurements on 103 pairs, whatever face was measured, and the conduction offsets on 40, many of them derived from measured gaps. They were 0.91 and 0.93 eV off (root mean square). Half of the valence offsets were within 0.38 eV, but 19 missed by over 1 eV, and the worst by 3.9 eV. Sorted afterwards, those with a face that is said to be made neutral by a partly filled plane, or with a warning of a field, did no better than predicting no change, and those with a gap of over 6 eV were about 1.2 eV off. The work and the dipole are unchecked. About a fifth of the library was added after this comparison: most of its magnets, ordered alloys and semimetals, every crystal of over 24 atoms, and those with Pr, Nd or a noble gas.", "properties": {"valence offset": {"bar": "missed, with a mean error in a change of 0.92 eV, against a bar of 0.35 and 1.76 for predicting no change", "least_change_taken_as_resolved": "0.95 eV"}, "conduction offset": {"bar": "missed, with a mean error in a change of 0.70 eV, against a bar of 0.35 and 1.42 for predicting no change", "least_change_taken_as_resolved": "0.95 eV"}}}, "known_limit": "Our DFT code often warns that a k-mesh, which is shifted off Γ, lacks the crystal's symmetry. For 107 bulk crystals with that warning, the HSE06 gaps were within 0.1 eV of VASP's. Its effect on the slabs is untested.", "warnings": ["HSE06 can miss a magnet's gap by over 1 eV. It makes those of iron(III)'s and chromium(III)'s oxides too wide, and those of manganese(II)'s compounds too narrow.", "Nothing tests how far the two crystals would react in time, or whether this interface could be grown. Other faces, endings or oxygen contents can give very different values."], "caution": "Some of these results are doubtful; see the notes after them.", "substrate": {"formula": "KZnF3", "space_group": "Pm-3m", "lattice_lengths_A": [4.034, 4.034, 4.034], "face": "(100)", "cells_in_the_ending": 1, "outer_planes_before_relaxing": "ZnF₂, KF at 2.0 Å", "on_the_relaxed_bare_face": "each element's outermost atom lies at a depth of 0.0 Å for F, 0.1 Å for Zn and 2.0 Å for K", "hse06_gap_eV": 6.38, "r2scan_rvv10_gap_without_spin_orbit_coupling_eV": 4.61, "spin_orbit_coupling_included": true, "bare_ionisation_energy_eV": 8.41, "bare_electron_affinity_eV": 2.03}, "film": {"formula": "ZnFe2O4", "space_group": "Fd-3m", "lattice_lengths_A": [8.375, 8.375, 8.446], "face": "(100)", "cells_in_the_ending": 1, "outer_planes_before_relaxing": "FeO₂, Zn at 1.1 Å, Fe₂O₄ at 2.2 Å (the cut goes through a plane of Fe₂O₄, and leaves it partly filled, with FeO₂)", "on_the_relaxed_bare_face": "each element's outermost atom lies at a depth of 0.0 Å for O, 0.5 Å for Fe and 1.5 Å for Zn", "space_group_note": "The group is that without the spins. The cell was relaxed in a magnetic order of lower symmetry.", "note": "The lattice lengths are the unstrained crystal's, and the bare levels the strained film's.", "hse06_gap_eV": 2.89, "r2scan_rvv10_gap_without_spin_orbit_coupling_eV": 0.92, "spin_orbit_coupling_included": false, "bare_ionisation_energy_eV": 7.88, "bare_electron_affinity_eV": 4.99}, "fit": "1 cell of ZnFe₂O₄(100) on 2 of KZnF₃(100), with [01-1] along [011], in 32.6 Å² and 127 atoms; the film is strained by −3.6% and −4.5% in the plane and +5.1% along its normal", "values": {"valence_offset_eV": 2.22, "conduction_offset_eV": -1.27, "work_of_separation_J_per_m2": 1.64, "shortest_distance_across_A": 1.85, "interface_dipole_eV": 1.68, "alignment": "straddling (type I), with the lower conduction edge in ZnFe₂O₄ and the higher valence edge in ZnFe₂O₄"}, "standard_errors": {}, "definitions": {"valence_offset_eV": "The film's valence edge less the substrate's.", "conduction_offset_eV": "The film's conduction edge less the substrate's.", "work_of_separation_J_per_m2": "The energy to part the interface into two relaxed slabs, with the film still strained.", "shortest_distance_across_A": "The shortest distance between an atom of the substrate and one of the film.", "interface_dipole_eV": "How far joining raises the film's levels against the substrate's, from where a common vacuum level puts them."}, "search": ["the learned potential PET-MAD, with D3's dispersion, relaxed 32 placings of 4 pairs of endings, and has a work of separation of 1.71 J/m² for this one", "KZnF₃ ends, before relaxing and in one cell of its face, in ZnF₂, KF at 2.0 Å", "ZnFe₂O₄ ends, before relaxing and in one cell of its face, in FeO₂, Zn at 1.1 Å, Fe₂O₄ at 2.2 Å (the cut goes through a plane of Fe₂O₄, and leaves it partly filled, with FeO₂)", "the potential has no spin, and was given Ga in place of Fe"], "other_endings": ["in the same DFT with ZnFe₂O₄ ending in another arrangement of the same planes, which ranks 0.20 J/m² behind: valence offset +1.84 eV, conduction offset −1.65 eV, dipole +1.56 eV and work of separation 1.22 J/m², with a bare ionisation energy of 8.14 eV for ZnFe₂O₄ and O–Zn nearest across (its joined cell's furthest atom, of O, moved 1.66 Å; less sure, for states deep in a bare slab's gap, a rearranged joined cell, a rearranged bare slab and the start of a reaction or of mixing)", "in the same DFT with KZnF₃ ending in KF, ZnF₂ at 2.0 Å, which ranks 1.00 J/m² behind: valence offset +1.14 eV, conduction offset −2.35 eV, dipole +2.01 eV and work of separation 0.65 J/m², with a bare ionisation energy of 7.01 eV for KZnF₃ and Fe–F nearest across (its joined cell's furthest atom, of Zn, moved 0.59 Å)"], "bonding": "shortest distance across 1.85 Å (O–Zn, the film's atom first); contacts within 1.17 times their covalent radii and 0.7 Å of both atoms' shortest: O–Zn 6.1 per nm² at 1.85–1.89 Å, Fe–F 6.1 per nm² at 1.88–2.18 Å, Zn–F 3.1 per nm² at 2.01 Å", "magnetism": ["bulk ZnFe₂O₄ is antiferromagnetic, with 4.1 µB on Fe, which came lowest from 2 collinear starts in VASP's r²SCAN before it was relaxed, by 27 meV for each magnetic atom; longer and non-collinear orders weren't tried, and the real crystal's may differ", "in our DFT code's spheres, which differ from VASP's, its magnetic atoms nearest the interface have 3.7 µB on Fe, against 3.4 µB on Fe at the bare face; inside the slab they have 3.8 µB on Fe", "ZnFe₂O₄'s cells are counted as magnetic ones, and its slab's moments needn't cancel", "ZnFe₂O₄'s edges leave out spin–orbit coupling", "with spins started as in the bulk, the joined cell has 0.0 µB, and its parts 0.0"], "moments_of_the_structures_atoms_bohr_magnetons": [-0.0, -0.0, -0.0, 0.0, -0.0, -0.0, -0.0, -0.0, 0.0, 0.0, -0.0, 0.0, -0.0, -0.0, -0.0, -0.0, -0.0, -0.0, -0.0, -0.0, -0.0, -0.0, -0.01, -0.12, -0.05, 0.0, -0.0, -0.0, 0.0, 0.0, -0.0, -0.0, -0.0, 0.0, 0.0, -0.0, -0.0, -0.0, -0.0, 0.0, -0.0, -0.0, -0.0, -0.0, -0.0, -0.0, -0.0, -0.01, -0.0, -0.0, 0.26, 3.3, 0.4, 0.01, -0.03, 0.14, 3.78, -3.59, -0.1, 0.07, 0.0, -0.15, 0.06, 3.76, -3.81, -0.09, 0.11, -0.0, -0.08, 0.09, 3.81, -3.8, -0.08, 0.08, 0.0, -0.1, 0.1, 3.81, -3.81, -0.1, 0.1, 0.0, -0.08, 0.08, 3.81, -3.81, -0.08, 0.08, 0.0, -0.1, 0.1, 3.81, -3.81, -0.1, 0.1, 0.0, -0.08, 0.08, 3.81, -3.81, -0.08, 0.08, -0.0, -0.1, 0.11, 3.8, -3.81, -0.11, 0.1, 0.0, -0.09, 0.1, 3.82, -3.78, -0.05, 0.16, -0.0, -0.11, 0.11, 3.63, -3.76, -0.12, 0.02, -0.01, -0.3, -3.7, -0.19], "structure": {"cell_A": [[4.034, 4.034, 0.0], [-4.034, 4.034, 0.0], [0.0, 0.0, 57.6]], "symbols": "K F Zn F F K F Zn F F K F Zn F F K F Zn F F K F Zn F F K F Zn F F K F Zn F F K F Zn F F K F Zn F F K F Zn F F O Fe O Zn O O Fe Fe O O Zn O O Fe Fe O O Zn O O Fe Fe O O Zn O O Fe Fe O O Zn O O Fe Fe O O Zn O O Fe Fe O O Zn O O Fe Fe O O Zn O O Fe Fe O O Zn O O Fe Fe O O Zn O O Fe Fe O O Zn O Fe O", "substrate_atoms": 50, "positions_from_the_learned_potential_A": [[4.03, 4.03, 6.8], [2.01, 2.02, 6.63], [2.01, 2.02, 8.62], [-0.0, 2.01, 8.67], [-2.02, 4.03, 8.67], [-0.0, 8.06, 10.69], [-2.02, 6.05, 10.65], [2.02, 2.02, 12.67], [0.0, 2.02, 12.67], [-2.02, 4.03, 12.67], [0.0, 0.0, 14.69], [2.02, 2.02, 14.69], [2.02, 2.02, 16.7], [0.0, 2.02, 16.7], [-2.02, 4.03, 16.7], [0.0, 0.0, 18.72], [2.02, 2.02, 18.72], [2.01, 2.02, 20.77], [0.01, 2.02, 20.62], [-2.0, 4.04, 20.71], [-3.99, 4.05, 22.61], [1.76, 1.96, 22.81], [-1.79, 6.18, 24.87], [0.48, 3.91, 26.61], [-1.8, 4.06, 24.69], [-0.0, 4.03, 6.8], [2.01, 6.05, 6.63], [2.01, 6.05, 8.62], [-0.0, 6.05, 8.67], [2.01, 4.03, 8.67], [-0.0, 4.03, 10.69], [2.02, 6.05, 10.65], [-2.02, 2.02, 12.67], [0.0, 6.05, 12.67], [2.02, 4.03, 12.67], [0.0, 4.03, 14.69], [-2.02, 2.02, 14.69], [-2.02, 2.02, 16.7], [0.0, 6.05, 16.7], [2.02, 4.03, 16.7], [0.0, 4.03, 18.72], [-2.02, 2.02, 18.72], [-1.99, 2.02, 20.72], [0.01, 6.05, 20.8], [2.03, 4.03, 20.75], [0.02, 4.03, 22.64], [-1.73, 2.07, 22.74], [1.87, 5.94, 24.67], [0.03, 6.1, 24.19], [2.1, 4.01, 24.39], [0.28, 2.21, 50.97], [-0.05, 3.83, 50.5], [-0.3, 5.56, 50.56], [0.86, 1.28, 49.48], [2.02, 5.85, 48.6], [0.23, 3.93, 48.55], [0.12, 5.99, 48.74], [2.12, 4.03, 48.23], [-1.81, 6.09, 48.3], [0.04, 7.94, 48.44], [-0.92, 2.84, 47.38], [2.28, 3.87, 46.34], [0.1, 6.03, 46.47], [-3.83, 3.89, 46.28], [-1.82, 5.93, 46.3], [-1.9, 3.99, 46.16], [0.25, 1.81, 46.17], [1.14, 4.98, 45.22], [-1.93, 5.91, 44.27], [-3.75, 3.94, 44.27], [0.19, 1.9, 44.14], [-1.83, 3.91, 44.14], [-1.73, 1.92, 44.02], [0.09, 3.89, 44.02], [-0.82, 6.94, 43.04], [-1.81, 3.82, 42.07], [0.17, 2.0, 42.07], [0.19, 3.92, 41.94], [-1.83, 1.9, 41.94], [2.18, 4.01, 41.82], [0.21, 5.83, 41.82], [-2.84, 4.92, 40.84], [2.1, 5.91, 39.87], [0.29, 3.94, 39.87], [0.19, 5.93, 39.74], [2.2, 3.91, 39.74], [-1.73, 5.95, 39.62], [0.09, 7.93, 39.62], [-0.82, 2.91, 38.64], [2.23, 3.82, 37.67], [0.17, 6.03, 37.67], [-3.85, 3.92, 37.54], [-1.83, 5.93, 37.54], [-1.85, 4.01, 37.42], [0.21, 1.8, 37.42], [1.19, 4.92, 36.44], [-1.93, 5.91, 35.47], [-3.75, 3.94, 35.47], [0.19, 1.9, 35.34], [-1.83, 3.91, 35.34], [-1.73, 1.92, 35.22], [0.09, 3.89, 35.22], [-0.82, 6.94, 34.24], [-1.81, 3.82, 33.27], [0.17, 2.0, 33.27], [0.19, 3.92, 33.14], [-1.83, 1.9, 33.14], [2.18, 4.01, 33.02], [0.21, 5.83, 33.02], [-2.78, 4.98, 32.07], [2.12, 5.85, 31.11], [0.27, 3.98, 31.12], [0.17, 5.91, 30.98], [2.21, 3.9, 31.0], [-1.74, 6.02, 30.82], [0.14, 7.88, 30.94], [-0.77, 2.87, 29.91], [2.36, 3.9, 28.94], [0.14, 6.1, 28.94], [-3.74, 4.01, 29.05], [-1.84, 6.04, 28.6], [-1.83, 3.99, 28.66], [0.33, 1.8, 28.75], [1.44, 5.18, 27.83], [-1.68, 5.71, 26.71], [-1.37, 3.89, 26.76], [-1.8, 2.17, 26.47]], "relaxed_positions_A": [[4.03, 4.03, 6.8], [2.01, 2.02, 6.63], [2.01, 2.02, 8.62], [-0.0, 2.01, 8.67], [-2.02, 4.03, 8.67], [-0.0, 8.06, 10.69], [-2.02, 6.05, 10.65], [2.02, 2.02, 12.67], [0.0, 2.02, 12.67], [-2.02, 4.03, 12.67], [0.0, 0.0, 14.69], [2.02, 2.02, 14.69], [2.02, 2.02, 16.7], [0.0, 2.02, 16.7], [-2.02, 4.03, 16.7], [0.0, 0.0, 18.72], [2.02, 2.02, 18.72], [2.01, 2.02, 20.76], [0.01, 2.02, 20.61], [-2.0, 4.04, 20.7], [-3.99, 4.05, 22.6], [1.75, 1.95, 22.79], [-1.8, 6.16, 24.82], [0.54, 3.9, 26.59], [-1.85, 4.04, 24.65], [-0.0, 4.03, 6.8], [2.01, 6.05, 6.63], [2.01, 6.05, 8.62], [-0.0, 6.05, 8.67], [2.01, 4.03, 8.67], [-0.0, 4.03, 10.69], [2.02, 6.05, 10.65], [-2.02, 2.02, 12.67], [0.0, 6.05, 12.67], [2.02, 4.03, 12.67], [0.0, 4.03, 14.69], [-2.02, 2.02, 14.69], [-2.02, 2.02, 16.7], [0.0, 6.05, 16.7], [2.02, 4.03, 16.7], [0.0, 4.03, 18.72], [-2.02, 2.02, 18.72], [-1.99, 2.02, 20.72], [0.01, 6.05, 20.8], [2.03, 4.03, 20.74], [0.0, 4.02, 22.63], [-1.73, 2.06, 22.72], [1.87, 5.93, 24.66], [0.03, 6.09, 24.16], [2.09, 4.0, 24.35], [0.28, 2.22, 51.04], [-0.06, 3.84, 50.57], [-0.31, 5.56, 50.63], [0.86, 1.28, 49.55], [2.02, 5.86, 48.68], [0.23, 3.94, 48.62], [0.11, 6.0, 48.82], [2.11, 4.03, 48.31], [-1.82, 6.1, 48.37], [0.04, 7.94, 48.52], [-0.92, 2.85, 47.45], [2.27, 3.88, 46.42], [0.09, 6.04, 46.54], [-3.84, 3.9, 46.36], [-1.82, 5.94, 46.37], [-1.91, 3.99, 46.23], [0.25, 1.81, 46.25], [1.13, 4.99, 45.29], [-1.94, 5.92, 44.34], [-3.76, 3.94, 44.34], [0.18, 1.9, 44.21], [-1.84, 3.92, 44.21], [-1.74, 1.93, 44.09], [0.08, 3.9, 44.09], [-0.83, 6.95, 43.11], [-1.82, 3.82, 42.14], [0.16, 2.0, 42.14], [0.18, 3.92, 42.01], [-1.84, 1.9, 42.01], [2.18, 4.02, 41.89], [0.2, 5.84, 41.89], [-2.85, 4.93, 40.91], [2.1, 5.92, 39.94], [0.28, 3.94, 39.94], [0.18, 5.94, 39.82], [2.2, 3.92, 39.81], [-1.74, 5.96, 39.69], [0.08, 7.93, 39.69], [-0.83, 2.91, 38.72], [2.22, 3.82, 37.74], [0.16, 6.04, 37.74], [-3.86, 3.92, 37.61], [-1.84, 5.94, 37.61], [-1.86, 4.02, 37.49], [0.2, 1.8, 37.49], [1.19, 4.93, 36.52], [-1.94, 5.92, 35.54], [-3.76, 3.94, 35.54], [0.18, 1.9, 35.42], [-1.84, 3.92, 35.41], [-1.74, 1.93, 35.29], [0.08, 3.9, 35.29], [-0.83, 6.95, 34.32], [-1.82, 3.82, 33.34], [0.16, 2.0, 33.34], [0.18, 3.92, 33.22], [-1.84, 1.9, 33.22], [2.18, 4.02, 33.09], [0.2, 5.84, 33.09], [-2.79, 4.99, 32.15], [2.14, 5.88, 31.16], [0.24, 3.95, 31.17], [0.16, 5.89, 30.98], [2.21, 3.89, 31.04], [-1.77, 6.01, 30.86], [0.18, 7.92, 30.96], [-0.8, 2.89, 29.94], [2.35, 3.94, 28.96], [0.14, 6.08, 28.96], [-3.73, 4.04, 29.07], [-1.87, 6.09, 28.52], [-1.82, 3.96, 28.64], [0.3, 1.84, 28.76], [1.44, 5.2, 27.84], [-1.69, 5.74, 26.66], [-1.33, 3.87, 26.77], [-1.77, 2.12, 26.46]], "largest_force_eV_per_A": 0.061}, "notes_on_the_results": {"warnings": ["ZnFe₂O₄'s bare levels, and so the dipole, are those of its partly filled plane, and may be far from a real surface's. So may the line-up, where the crystals hardly bond.", "The joined cell has rearranged, moving an atom of F in KZnF₃ by 2.7 Å, and another search could end elsewhere.", "The crystals have begun to react or mix, and the values include that. These atoms have lost at least half of their shortest bonds to their own crystal, and are bonded to the other: 1 F of KZnF₃ (from Zn to Fe)."]}, "run_times": ["structure search with the learned potential PET-MAD and D3 (127 atoms): 598 s on 16 vCPUs (AMD EPYC).", "r²SCAN+rVV10 potentials and edges of a bulk crystal in our DFT code, 2 runs (5 to 14 atoms): 6 to 14 s each on 16 vCPUs (AMD EPYC).", "HSE06 band edges of a bulk crystal in our DFT code, 2 runs (5 to 14 atoms): 7 to 39 s each on 16 vCPUs (AMD EPYC, Intel Xeon).", "r²SCAN+rVV10 relaxation of a slab in our DFT code, 7 runs (50 to 127 atoms): 20 to 2,315 s each on 16 vCPUs (AMD EPYC, Intel Xeon).", "r²SCAN+rVV10 single point of a slab in our DFT code, 7 runs (50 to 127 atoms): 16 to 429 s each on 16 vCPUs (AMD EPYC, Intel Xeon)."]}